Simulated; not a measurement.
{"material": "Pa-3 RuTe₂(100) on I-42d ZnSnSb₂(100)", "family": "junctions of semiconductors and insulators", "design": {"substrate": "ZnSnSb2", "film": "RuTe2", "fit": 1}, "method": "One abrupt interface between two stoichiometric slabs in vacuum, at 0 K, with the film strained to the substrate. Indices are on the axes of each space group's standard setting. Each crystal was relaxed beforehand in r²SCAN+rVV10 in VASP. The learned potential PET-MAD ranked its faces and endings, and with D3 chose the arrangement, and but for magnetic metals and some other magnets set the film's thinning and inner displacements and each slab's far face, which DFT holds as they are. r²SCAN+rVV10 in our DFT code (PAW, 480 eV, dipole correction) relaxed up to 6 Å on each side of the interface, and the same atoms of each slab alone, for up to three pairs of endings. The values are those of the pair with the highest work of separation less the cost of its two cuts, which is the potential's less what the bare slabs gain in DFT. Band edges are those of the unstrained bulk crystals in HSE06, plus any spin–orbit shift from r²SCAN in VASP, lined up by the atoms' potentials in each slab's middle, and followed to the interface along any field there.", "check_against_measurements": {"summary": "The valence offsets were compared with published measurements on 103 pairs, whatever face was measured, and the conduction offsets on 40, many of them derived from measured gaps. They were 0.91 and 0.93 eV off (root mean square). Half of the valence offsets were within 0.38 eV, but 19 missed by over 1 eV, and the worst by 3.9 eV. Sorted afterwards, those with a face that is said to be made neutral by a partly filled plane, or with a warning of a field, did no better than predicting no change, and those with a gap of over 6 eV were about 1.2 eV off. The work and the dipole are unchecked. About a fifth of the library was added after this comparison: most of its magnets, ordered alloys and semimetals, every crystal of over 24 atoms, and those with Pr, Nd or a noble gas.", "properties": {"valence offset": {"bar": "missed, with a mean error in a change of 0.92 eV, against a bar of 0.35 and 1.76 for predicting no change", "least_change_taken_as_resolved": "0.95 eV"}, "conduction offset": {"bar": "missed, with a mean error in a change of 0.70 eV, against a bar of 0.35 and 1.42 for predicting no change", "least_change_taken_as_resolved": "0.95 eV"}}}, "warnings": ["Nothing tests how far the two crystals would react in time, or whether this interface could be grown. Other faces, endings or oxygen contents can give very different values."], "caution": "Some of these results are doubtful; see the notes after them.", "substrate": {"formula": "ZnSnSb2", "space_group": "I-42d", "lattice_lengths_A": [6.287, 6.287, 12.616], "face": "(100)", "cells_in_the_ending": 1, "outer_planes_before_relaxing": "Sb₂, Zn₂Sn₂ at 1.7 Å (the cut goes through a plane of Sb₃, and leaves it partly filled, with Sb₂)", "on_the_relaxed_bare_face": "each element's outermost atom lies at a depth of 0.0 Å for Sb, 1.7 Å for Sn and 1.8 Å for Zn", "hse06_gap_eV": 0.36, "r2scan_rvv10_gap_without_spin_orbit_coupling_eV": 0.23, "spin_orbit_coupling_included": true, "bare_ionisation_energy_eV": 4.48, "bare_electron_affinity_eV": 4.11}, "film": {"formula": "RuTe2", "space_group": "Pa-3", "lattice_lengths_A": [6.417, 6.417, 6.417], "face": "(100)", "cells_in_the_ending": 1, "outer_planes_before_relaxing": "Te₂, Ru₂ at 0.8 Å, Te₂ at 1.6 Å", "on_the_relaxed_bare_face": "each element's outermost atom lies at a depth of 0.0 Å for Te and 1.0 Å for Ru", "note": "The lattice lengths are the unstrained crystal's, and the bare levels the strained film's.", "hse06_gap_eV": 0.7, "r2scan_rvv10_gap_without_spin_orbit_coupling_eV": 0.26, "spin_orbit_coupling_included": true, "bare_ionisation_energy_eV": 5.62, "bare_electron_affinity_eV": 4.92}, "fit": "2 cells of RuTe₂(100) on 1 of ZnSnSb₂(100), with [010] along [010], in 79.3 Å² and 140 atoms; the film is strained by −1.7% and −2.0% in the plane and +1.0% along its normal", "values": {"valence_offset_eV": -1.01, "conduction_offset_eV": -0.67, "work_of_separation_J_per_m2": 0.88, "shortest_distance_across_A": 2.6, "interface_dipole_eV": 0.13, "alignment": "a broken gap (type III), with the lower conduction edge in RuTe₂ and the higher valence edge in ZnSnSb₂"}, "standard_errors": {"valence_offset_eV": 0.2, "conduction_offset_eV": 0.2, "interface_dipole_eV": 0.2}, "definitions": {"valence_offset_eV": "The film's valence edge less the substrate's.", "conduction_offset_eV": "The film's conduction edge less the substrate's.", "work_of_separation_J_per_m2": "The energy to part the interface into two relaxed slabs, with the film still strained.", "shortest_distance_across_A": "The shortest distance between an atom of the substrate and one of the film.", "interface_dipole_eV": "How far joining raises the film's levels against the substrate's, from where a common vacuum level puts them.", "standard_errors": "Rough allowances for tied endings, a field in a slab, charge in r²SCAN's bands or a semimetal's gap on the k-mesh. They aren't statistical, and leave out the method's own error."}, "search": ["the learned potential PET-MAD, with D3's dispersion, relaxed 32 placings, and has a work of separation of 0.88 J/m² for this one", "ZnSnSb₂ ends, before relaxing and in one cell of its face, in Sb₂, Zn₂Sn₂ at 1.7 Å (the cut goes through a plane of Sb₃, and leaves it partly filled, with Sb₂)", "RuTe₂ ends, before relaxing and in one cell of its face, in Te₂, Ru₂ at 0.8 Å, Te₂ at 1.6 Å"], "other_endings": [], "bonding": "shortest distance across 2.60 Å (Ru–Sb, the film's atom first); contacts within 1.17 times their covalent radii and 0.7 Å of both atoms' shortest: Ru–Sb 2.5 per nm² at 2.60–2.63 Å, Te–Zn 1.3 per nm² at 2.88 Å", "structure": {"cell_A": [[6.287, 0.0, 0.0], [0.0, 12.616, 0.0], [0.0, 0.0, 57.6]], "symbols": "Sb Sb Zn Zn Sn Sn Sb Sb Sb Sb Zn Zn Sn Sn Sb Sb Sb Sb Zn Zn Sn Sn Sb Sb Sb Sb Zn Zn Sn Sn Sb Sb Sb Sb Zn Zn Sn Sn Sb Sb Sb Sb Zn Zn Sn Sn Sb Sb Sb Sb Zn Zn Sn Sn Sb Sb Te Te Ru Ru Te Te Te Te Ru Ru Te Te Te Te Ru Ru Te Te Te Te Ru Ru Te Te Te Te Ru Ru Te Te Te Te Ru Ru Te Te Te Te Ru Ru Te Te Te Te Ru Ru Te Te Te Te Ru Ru Te Te Te Te Ru Ru Te Te Te Te Ru Ru Te Te Te Te Ru Ru Te Te Te Te Ru Ru Te Te Te Te Ru Ru Te Te", "substrate_atoms": 56, "positions_from_the_learned_potential_A": [[5.5, 4.49, 6.61], [1.2, 2.34, 6.56], [2.34, 8.56, 8.69], [0.42, 0.64, 8.4], [3.28, 3.42, 8.24], [0.52, 6.52, 8.31], [1.5, 11.02, 9.48], [4.62, 7.72, 9.73], [4.75, 1.57, 9.81], [1.66, 4.73, 10.15], [6.25, 3.11, 11.35], [3.2, 6.33, 11.44], [6.22, 9.46, 11.31], [3.09, 12.53, 11.35], [4.72, 4.73, 12.77], [1.4, 1.58, 12.94], [1.74, 7.88, 12.94], [4.72, 11.04, 13.1], [3.14, 9.46, 14.51], [0.0, 0.0, 14.51], [3.14, 3.15, 14.51], [0.0, 6.31, 14.51], [1.57, 11.04, 15.91], [4.55, 7.88, 16.08], [4.88, 1.58, 16.08], [1.57, 4.73, 16.25], [0.0, 3.15, 17.65], [3.14, 6.31, 17.65], [0.0, 9.46, 17.65], [3.14, 0.0, 17.65], [4.72, 4.73, 19.06], [1.4, 1.58, 19.22], [1.74, 7.88, 19.22], [4.72, 11.04, 19.39], [3.14, 9.46, 20.8], [0.0, 0.0, 20.8], [3.14, 3.15, 20.8], [0.0, 6.31, 20.8], [1.57, 11.04, 22.2], [4.55, 7.88, 22.37], [4.88, 1.58, 22.37], [1.57, 4.73, 22.54], [6.28, 3.17, 23.92], [3.08, 6.34, 23.88], [0.04, 9.46, 23.99], [3.26, 12.48, 23.93], [4.69, 4.84, 25.21], [1.59, 1.59, 25.34], [1.66, 7.76, 25.57], [4.7, 10.87, 25.89], [3.53, 8.69, 27.21], [6.11, 0.3, 26.67], [3.09, 3.34, 26.96], [5.67, 6.79, 27.07], [5.35, 2.13, 28.35], [0.74, 4.54, 28.33], [5.51, 10.05, 51.04], [0.76, 6.9, 51.03], [1.5, 4.62, 50.01], [4.77, 7.78, 50.01], [3.92, 5.39, 49.39], [2.35, 8.54, 49.39], [5.52, 8.54, 47.74], [0.75, 5.39, 47.74], [1.56, 7.72, 46.93], [4.71, 4.56, 46.93], [3.92, 6.92, 46.09], [2.36, 10.07, 46.09], [5.5, 10.07, 44.53], [0.77, 6.92, 44.52], [1.56, 4.56, 43.69], [4.71, 7.71, 43.69], [3.92, 5.36, 42.85], [2.36, 8.51, 42.85], [5.5, 8.51, 41.28], [0.77, 5.36, 41.28], [1.56, 7.71, 40.45], [4.71, 4.56, 40.45], [3.92, 6.92, 39.61], [2.36, 10.07, 39.61], [5.5, 10.07, 38.04], [0.77, 6.92, 38.04], [1.56, 4.56, 37.21], [4.71, 7.71, 37.2], [3.92, 5.36, 36.37], [2.36, 8.51, 36.37], [5.51, 8.52, 34.79], [0.78, 5.37, 34.8], [1.58, 7.72, 33.92], [4.71, 4.56, 33.98], [3.92, 6.91, 33.13], [2.37, 10.06, 33.13], [5.51, 10.06, 31.49], [0.77, 6.89, 31.47], [1.56, 4.52, 30.81], [4.69, 7.67, 30.82], [3.89, 5.39, 29.93], [2.43, 8.6, 29.77], [5.51, 3.74, 51.04], [0.76, 0.59, 51.03], [1.5, 10.93, 50.01], [4.77, 1.47, 50.01], [3.92, 11.7, 49.39], [2.35, 2.23, 49.39], [5.52, 2.23, 47.74], [0.75, 11.7, 47.74], [1.56, 1.41, 46.93], [4.71, 10.87, 46.93], [3.92, 0.61, 46.09], [2.36, 3.76, 46.09], [5.5, 3.76, 44.53], [0.77, 0.61, 44.52], [1.56, 10.87, 43.69], [4.71, 1.4, 43.69], [3.92, 11.66, 42.85], [2.36, 2.21, 42.85], [5.5, 2.2, 41.28], [0.77, 11.66, 41.28], [1.56, 1.41, 40.45], [4.71, 10.87, 40.45], [3.92, 0.61, 39.61], [2.36, 3.76, 39.61], [5.5, 3.76, 38.04], [0.77, 0.61, 38.04], [1.56, 10.87, 37.21], [4.71, 1.4, 37.2], [3.92, 11.66, 36.37], [2.36, 2.21, 36.37], [5.5, 2.2, 34.81], [0.76, 11.66, 34.81], [1.56, 1.4, 34.0], [4.7, 10.87, 33.96], [3.91, 0.6, 33.15], [2.36, 3.75, 33.17], [5.48, 3.76, 31.58], [0.77, 0.57, 31.57], [1.62, 10.85, 30.85], [4.7, 1.41, 30.79], [3.9, 11.69, 29.84], [2.35, 2.17, 29.98]], "relaxed_positions_A": [[5.5, 4.49, 6.61], [1.2, 2.34, 6.56], [2.34, 8.56, 8.69], [0.42, 0.64, 8.4], [3.28, 3.42, 8.24], [0.52, 6.52, 8.31], [1.5, 11.02, 9.48], [4.62, 7.72, 9.73], [4.75, 1.57, 9.81], [1.66, 4.73, 10.15], [6.25, 3.11, 11.35], [3.2, 6.33, 11.44], [6.22, 9.46, 11.31], [3.09, 12.53, 11.35], [4.72, 4.73, 12.77], [1.4, 1.58, 12.94], [1.74, 7.88, 12.94], [4.72, 11.04, 13.1], [3.14, 9.46, 14.51], [0.0, 0.0, 14.51], [3.14, 3.15, 14.51], [0.0, 6.31, 14.51], [1.57, 11.04, 15.91], [4.55, 7.88, 16.08], [4.88, 1.58, 16.08], [1.57, 4.73, 16.25], [0.0, 3.15, 17.65], [3.14, 6.31, 17.65], [0.0, 9.46, 17.65], [3.14, 0.0, 17.65], [4.72, 4.73, 19.06], [1.4, 1.58, 19.22], [1.74, 7.88, 19.22], [4.72, 11.04, 19.39], [3.14, 9.46, 20.8], [0.0, 0.0, 20.8], [3.14, 3.15, 20.8], [0.0, 6.31, 20.8], [1.57, 11.04, 22.2], [4.55, 7.88, 22.37], [4.88, 1.58, 22.37], [1.57, 4.73, 22.54], [6.29, 3.16, 23.94], [3.07, 6.34, 23.87], [0.05, 9.45, 23.98], [3.26, 12.47, 23.93], [4.7, 4.87, 25.21], [1.59, 1.57, 25.34], [1.63, 7.72, 25.57], [4.69, 10.86, 25.86], [3.5, 8.69, 27.17], [6.07, 0.31, 26.64], [3.08, 3.36, 26.96], [5.65, 6.8, 27.11], [5.33, 2.12, 28.35], [0.73, 4.54, 28.34], [5.5, 10.06, 51.05], [0.75, 6.9, 51.05], [1.49, 4.63, 50.03], [4.76, 7.78, 50.02], [3.91, 5.39, 49.41], [2.35, 8.54, 49.41], [5.51, 8.55, 47.75], [0.75, 5.39, 47.76], [1.55, 7.72, 46.94], [4.71, 4.57, 46.94], [3.91, 6.92, 46.11], [2.35, 10.07, 46.11], [5.49, 10.07, 44.54], [0.77, 6.92, 44.54], [1.56, 4.56, 43.7], [4.7, 7.72, 43.7], [3.91, 5.36, 42.87], [2.35, 8.52, 42.86], [5.5, 8.51, 41.3], [0.77, 5.36, 41.3], [1.56, 7.72, 40.46], [4.7, 4.57, 40.46], [3.91, 6.92, 39.63], [2.35, 10.07, 39.63], [5.49, 10.07, 38.06], [0.77, 6.92, 38.06], [1.56, 4.56, 37.22], [4.7, 7.72, 37.22], [3.91, 5.36, 36.38], [2.35, 8.52, 36.38], [5.5, 8.51, 34.81], [0.77, 5.37, 34.82], [1.57, 7.72, 33.92], [4.7, 4.56, 33.99], [3.92, 6.9, 33.14], [2.36, 10.07, 33.15], [5.51, 10.07, 31.54], [0.76, 6.89, 31.5], [1.55, 4.52, 30.81], [4.69, 7.68, 30.84], [3.86, 5.4, 29.94], [2.44, 8.63, 29.84], [5.5, 3.75, 51.05], [0.75, 0.59, 51.05], [1.49, 10.93, 50.03], [4.76, 1.48, 50.02], [3.91, 11.7, 49.41], [2.35, 2.24, 49.41], [5.51, 2.24, 47.75], [0.75, 11.7, 47.76], [1.55, 1.41, 46.94], [4.71, 10.88, 46.94], [3.91, 0.61, 46.11], [2.35, 3.77, 46.11], [5.49, 3.77, 44.54], [0.77, 0.61, 44.54], [1.56, 10.87, 43.7], [4.7, 1.41, 43.7], [3.91, 11.67, 42.87], [2.35, 2.21, 42.86], [5.5, 2.21, 41.3], [0.77, 11.67, 41.3], [1.56, 1.41, 40.46], [4.7, 10.87, 40.46], [3.91, 0.61, 39.63], [2.35, 3.77, 39.63], [5.49, 3.77, 38.06], [0.77, 0.61, 38.06], [1.56, 10.87, 37.22], [4.7, 1.41, 37.22], [3.91, 11.67, 36.38], [2.35, 2.21, 36.38], [5.49, 2.2, 34.83], [0.76, 11.67, 34.83], [1.55, 1.4, 34.01], [4.7, 10.87, 33.98], [3.9, 0.6, 33.16], [2.35, 3.76, 33.18], [5.47, 3.76, 31.59], [0.75, 0.59, 31.61], [1.61, 10.86, 30.87], [4.7, 1.42, 30.8], [3.93, 11.71, 29.86], [2.35, 2.16, 30.0]], "largest_force_eV_per_A": 0.025}, "notes_on_the_results": {"known_limit": "Our DFT code often warns that a k-mesh, which is shifted off Γ, lacks the crystal's symmetry. For 107 bulk crystals with that warning, the HSE06 gaps were within 0.1 eV of VASP's. Its effect on the slabs is untested. ", "warnings": ["ZnSnSb₂'s bare levels, and so the dipole, are those of its partly filled plane, and may be far from a real surface's. So may the line-up, where the crystals hardly bond.", "r²SCAN all but closes ZnSnSb₂'s gap, so its edges are less sure.", "In r²SCAN's narrower gaps the two crystals' bands overlap, so charge that passes between them may make the offsets too small.", "Alone, the slab of ZnSnSb₂ has rearranged, moving an atom of Zn by 1.3 Å. Its bare levels are that slab's, and the work is measured against it."]}, "run_times": ["structure search with the learned potential PET-MAD and D3 (140 atoms): 267 s on 16 vCPUs (AMD EPYC).", "r²SCAN+rVV10 potentials and edges of a bulk crystal in our DFT code, 2 runs (8 to 12 atoms): 9 to 10 s each on 16 vCPUs (AMD EPYC).", "HSE06 band edges of a bulk crystal in our DFT code, 2 runs (8 to 12 atoms): 16 to 34 s each on 16 vCPUs (Intel Xeon).", "r²SCAN+rVV10 relaxation of a slab in our DFT code, 3 runs (56 to 140 atoms): 110 to 955 s each on 16 vCPUs (Intel Xeon).", "r²SCAN+rVV10 single point of a slab in our DFT code, 3 runs (56 to 140 atoms): 42 to 450 s each on 16 vCPUs (Intel Xeon)."]}